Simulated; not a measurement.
{"material": "P6₃/mmc WB₂(0001) on P4/nbm BaAl₂Te₄(100)", "family": "metals on semiconductors and insulators", "design": {"substrate": "BaAl2Te4", "film": "WB2", "fit": 1}, "method": "One abrupt interface between two stoichiometric slabs in vacuum, at 0 K, with the film strained to the substrate. Indices are on the axes of each space group's standard setting. Each crystal was relaxed beforehand in r²SCAN+rVV10 in VASP. The learned potential PET-MAD ranked its faces and endings, and with D3 chose the arrangement, and but for magnetic metals and some other magnets set the film's thinning and inner displacements and each slab's far face, which DFT holds as they are. r²SCAN+rVV10 in our DFT code (PAW, 480 eV, dipole correction) relaxed up to 6 Å on each side of the interface, and the same atoms of each slab alone, for up to three pairs of endings. The values are those of the pair with the highest work of separation less the cost of its two cuts, which is the potential's less what the bare slabs gain in DFT. Band edges are those of the unstrained bulk crystals in HSE06, plus any spin–orbit shift from r²SCAN in VASP, lined up by the atoms' potentials in each slab's middle, and followed to the interface along any field there.", "check_against_measurements": {"summary": "The barriers were compared with published measurements on 249 pairs, whatever face was measured and with a pair's two barriers related by its measured gap, and were 0.45 eV off for electrons and 0.53 for holes (root mean square), with the largest misses on wide gaps. Their differences between two substrates under one metal beat predicting none, though for electrons only narrowly without the gaps of over 5 eV, but those between two metals on one substrate didn't: they were 0.44 eV off against 0.38, though 70% of those measured at 0.2 eV or more had the right sign. The works were compared with those of 62 pairs, mostly from liquid drops on ceramics or glass and then raised by 28% (the median by which the solid metals' calculated surface energies exceed their liquids' measured surface tensions), and were 0.76 J/m² too high on average, most of all on nitrides, SiC and diamond, and their differences were worse than predicting none (1.04 against 0.54 J/m²). The dipole is unchecked. Where two metals' barriers were calculated to differ by 0.65 eV or more, the measured difference was typically a third of that, so a ranking of metals is the calculation's, and may not hold in real contacts. The 25 electron barriers that were calculated at 0.6 eV or less, with 1.5 eV or more for holes, were 0.5 eV too low on average. About a fifth of the library was added after this comparison: most of its magnets, ordered alloys and semimetals, every crystal of over 24 atoms, and those with Pr, Nd or a noble gas. Eleven electron barriers with those metals, seven of them Cr's, were then 0.77 eV off, or 0.43 without Cr on BN, which was 2.2 eV too low. Three more were stopped unfinished.", "properties": {"electron barrier": {"bar": "missed, with an error in a change of substrate of 0.63 eV, against a bar of 0.40 and 1.31 for predicting no change", "least_change_taken_as_resolved": "0.65 eV"}, "hole barrier": {"bar": "missed, with an error in a change of substrate of 0.80 eV, against a bar of 0.40 and 1.71 for predicting no change", "least_change_taken_as_resolved": "0.8 eV"}}, "failed": {"a barrier's change between two metals on one substrate": "an error of 0.44 eV, against a bar of 0.40 and 0.38 for predicting no change", "work of separation": "an error in a change of 1.04 J/m², against a bar of 0.45 and 0.54 for predicting no change"}}, "known_limit": "Against measurements of liquid metals on crystals with a gap, this method's works of separation did worse than predicting no change. They are those of ideal, clean faces, and can be many times the measured ones, above all on diamond, SiC and nitrides.", "warnings": ["Nothing tests how far the two crystals would react in time, or whether this interface could be grown. Other faces, endings or oxygen contents can give very different values."], "caution": "Some of these results are doubtful; see the notes after them.", "substrate": {"formula": "BaAl2Te4", "space_group": "P4/nbm", "lattice_lengths_A": [8.543, 8.543, 6.718], "face": "(100)", "cells_in_the_ending": 1, "outer_planes_before_relaxing": "Te₂, BaAl₂ at 1.4 Å, Te₂ at 2.9 Å", "on_the_relaxed_bare_face": "each element's outermost atom lies at a depth of 0.0 Å for Te, 1.4 Å for Al and 1.6 Å for Ba", "hse06_gap_eV": 2.01, "r2scan_rvv10_gap_without_spin_orbit_coupling_eV": 1.94, "spin_orbit_coupling_included": true, "bare_ionisation_energy_eV": 5.72, "bare_electron_affinity_eV": 3.7}, "film": {"formula": "WB2", "space_group": "P6_3/mmc", "lattice_lengths_A": [3.006, 3.006, 13.93], "face": "(0001)", "cells_in_the_ending": 1, "outer_planes_before_relaxing": "W, B at 1.6 Å, B at 2.2 Å", "on_the_relaxed_bare_face": "each element's outermost atom lies at a depth of 0.0 Å for W and 1.5 Å for B", "note": "The lattice lengths are the unstrained crystal's, and the bare levels the strained film's.", "bare_work_function_eV": 4.88}, "fit": "14 cells of WB₂(0001) on 2 of BaAl₂Te₄(100), with [10-10] along [01-1], in 114.8 Å² and 238 atoms; the film is strained by +4.5% and +0.3% in the plane and −1.1% along its normal", "values": {"electron_barrier_eV": 1.0, "hole_barrier_eV": 1.02, "work_of_separation_J_per_m2": 2.09, "shortest_distance_across_A": 2.54, "interface_dipole_eV": 0.18}, "standard_errors": {}, "definitions": {"electron_barrier_eV": "The substrate's conduction edge less the Fermi level.", "hole_barrier_eV": "The Fermi level less the substrate's valence edge.", "work_of_separation_J_per_m2": "The energy to part the interface into two relaxed slabs, with the film still strained.", "shortest_distance_across_A": "The shortest distance between an atom of the substrate and one of the film.", "interface_dipole_eV": "How far joining raises the film's levels against the substrate's, from where a common vacuum level puts them."}, "search": ["the learned potential PET-MAD, with D3's dispersion, relaxed 32 placings of 2 pairs of endings, and has a work of separation of 2.28 J/m² for this one", "BaAl₂Te₄ ends, before relaxing and in one cell of its face, in Te₂, BaAl₂ at 1.4 Å, Te₂ at 2.9 Å", "WB₂ ends, before relaxing and in one cell of its face, in W, B at 1.6 Å, B at 2.2 Å"], "other_endings": [], "bonding": "shortest distance across 2.54 Å (W–Al, the film's atom first); contacts within 1.17 times their covalent radii and 0.7 Å of both atoms' shortest: W–Al 7.8 per nm² at 2.54–3.26 Å, W–Te 10.5 per nm² at 2.69–2.89 Å", "structure": {"cell_A": [[6.718, 8.543, 0.0], [-6.718, 8.543, 0.0], [0.0, 0.0, 48.0]], "symbols": "Te Te Ba Al Al Te Te Te Te Ba Al Al Te Te Te Te Ba Al Al Te Te Te Te Ba Al Al Te Te Te Te Ba Al Al Te Te Te Te Ba Al Al Te Te Te Te Ba Al Al Te Te Te Te Ba Al Al Te Te Te Te Ba Al Al Te Te Te Te Ba Al Al Te Te B B W B B W B B W B B W B B W B B W B B W B B W B B W B B W B B W B B W B B W B B W B B W B B W B B W B B W B B W B B W B B W B B W B B W B B W B B W B B W B B W B B W B B W B B W B B W B B W B B W B B W B B W B B W B B W B B W B B W B B W B B W B B W B B W B B W B B W B B W B B W B B W B B W B B W B B W B B W B B W B B W B B W B B W", "substrate_atoms": 70, "positions_from_the_learned_potential_A": [[-1.68, 14.3, 7.07], [1.68, 2.79, 7.07], [6.72, 8.54, 8.68], [-0.0, 4.27, 8.43], [3.36, 4.28, 8.45], [1.68, 5.7, 9.91], [-1.68, 11.39, 9.91], [5.03, 7.1, 11.38], [-5.02, 9.99, 11.38], [0.0, 4.27, 12.8], [0.0, 0.0, 12.8], [-3.36, 8.54, 12.8], [1.69, 7.11, 14.24], [-1.69, 9.98, 14.24], [-1.69, 14.25, 15.64], [1.69, 2.84, 15.64], [0.0, 0.0, 17.07], [0.0, 4.27, 17.07], [3.36, 4.27, 17.07], [1.69, 5.71, 18.51], [-1.69, 11.38, 18.51], [5.03, 7.11, 19.91], [-5.03, 9.98, 19.91], [0.0, 4.27, 21.34], [0.0, 0.0, 21.34], [-3.36, 8.54, 21.34], [1.7, 7.1, 22.73], [-1.78, 10.09, 22.67], [-1.42, 14.35, 25.14], [1.75, 3.44, 24.61], [-6.09, 8.64, 25.33], [-0.07, 4.64, 26.29], [-3.08, 12.7, 26.43], [2.04, 6.62, 26.71], [-3.06, 9.75, 26.74], [-1.68, 5.76, 7.07], [1.68, 11.33, 7.07], [-0.0, 8.54, 8.68], [-0.0, 12.82, 8.43], [-3.36, 4.28, 8.45], [1.68, 14.25, 9.91], [-1.68, 2.84, 9.91], [-1.69, 7.1, 11.38], [1.69, 9.99, 11.38], [0.0, 12.81, 12.8], [0.0, 8.54, 12.8], [3.36, 8.54, 12.8], [-5.03, 7.11, 14.24], [5.03, 9.98, 14.24], [-1.69, 5.71, 15.64], [1.69, 11.38, 15.64], [0.0, 8.54, 17.07], [0.0, 12.81, 17.07], [3.36, 12.81, 17.07], [1.69, 14.25, 18.51], [-1.69, 2.84, 18.51], [-1.69, 7.11, 19.91], [1.69, 9.98, 19.91], [0.0, 12.81, 21.34], [0.0, 8.54, 21.34], [3.36, 8.54, 21.34], [-4.97, 6.96, 22.64], [5.06, 9.94, 22.81], [-1.63, 5.39, 24.33], [1.31, 11.27, 24.43], [-0.4, 8.35, 25.25], [-0.27, 12.4, 26.55], [1.99, 10.7, 26.8], [-4.42, 5.77, 26.69], [-1.61, 2.16, 26.66], [-0.68, 12.94, 40.92], [-0.04, 11.32, 40.93], [1.08, 12.75, 39.39], [-0.03, 11.33, 37.81], [1.08, 12.74, 37.16], [-0.03, 11.33, 35.6], [-0.67, 12.97, 34.04], [1.09, 12.76, 34.04], [-0.05, 11.34, 32.49], [1.08, 12.74, 30.91], [-0.05, 11.35, 30.23], [1.18, 12.7, 28.73], [-1.16, 9.89, 40.92], [-0.52, 8.26, 40.93], [0.6, 9.69, 39.39], [-0.51, 8.28, 37.81], [0.6, 9.69, 37.16], [-0.51, 8.28, 35.6], [-1.15, 9.92, 34.04], [0.61, 9.71, 34.04], [-0.51, 8.28, 32.51], [0.61, 9.71, 30.92], [-0.47, 8.27, 30.3], [0.53, 9.68, 28.78], [-4.04, 8.67, 40.92], [-3.4, 7.04, 40.93], [-2.28, 8.47, 39.39], [-3.39, 7.06, 37.81], [-2.28, 8.47, 37.16], [-3.39, 7.06, 35.6], [-4.03, 8.69, 34.04], [-2.27, 8.49, 34.04], [-3.4, 7.06, 32.49], [-2.29, 8.47, 30.9], [-3.4, 7.04, 30.25], [-2.1, 8.26, 28.77], [2.2, 14.16, 40.92], [2.84, 12.54, 40.93], [-2.76, 5.42, 39.39], [2.85, 12.56, 37.81], [-2.76, 5.42, 37.16], [2.85, 12.56, 35.6], [2.21, 14.19, 34.04], [-2.75, 5.44, 34.04], [2.84, 12.56, 32.52], [-2.76, 5.42, 30.93], [2.86, 12.57, 30.29], [-2.67, 5.44, 28.77], [1.72, 11.11, 40.92], [2.36, 9.48, 40.93], [3.48, 10.91, 39.39], [2.37, 9.5, 37.81], [3.48, 10.91, 37.16], [2.37, 9.5, 35.6], [1.73, 11.14, 34.04], [3.49, 10.93, 34.04], [2.36, 9.51, 32.52], [3.49, 10.93, 30.98], [2.35, 9.54, 30.29], [3.51, 10.91, 28.84], [1.24, 8.06, 40.92], [1.88, 6.43, 40.93], [3.0, 7.86, 39.39], [1.89, 6.45, 37.81], [3.0, 7.86, 37.16], [1.89, 6.45, 35.6], [1.25, 8.08, 34.04], [3.01, 7.88, 34.04], [1.9, 6.46, 32.48], [3.0, 7.87, 30.9], [1.91, 6.48, 30.22], [3.05, 8.04, 28.76], [-1.64, 6.84, 40.92], [-1.0, 5.21, 40.93], [0.12, 6.64, 39.39], [-0.99, 5.23, 37.81], [0.12, 6.64, 37.16], [-0.99, 5.23, 35.6], [-1.63, 6.86, 34.04], [0.13, 6.66, 34.04], [-0.98, 5.23, 32.51], [0.16, 6.63, 30.92], [-0.95, 5.2, 30.29], [0.04, 6.6, 28.74], [-2.12, 3.78, 40.92], [-1.48, 2.16, 40.93], [-0.36, 3.59, 39.39], [-1.47, 2.18, 37.81], [-0.36, 3.59, 37.16], [-1.47, 2.18, 35.6], [-2.11, 3.81, 34.04], [-0.35, 3.61, 34.04], [-1.47, 2.18, 32.52], [-0.36, 3.59, 30.95], [-1.46, 2.18, 30.3], [-0.35, 3.55, 28.77], [4.12, 9.28, 40.92], [4.76, 7.65, 40.93], [5.88, 9.08, 39.39], [4.77, 7.67, 37.81], [5.88, 9.08, 37.16], [4.77, 7.67, 35.6], [4.13, 9.3, 34.04], [5.89, 9.1, 34.04], [4.76, 7.67, 32.5], [5.88, 9.09, 30.93], [4.76, 7.67, 30.25], [5.93, 9.02, 28.77], [3.64, 6.23, 40.92], [-2.44, 13.15, 40.93], [-1.32, 14.58, 39.39], [-2.43, 13.17, 37.81], [-1.32, 14.58, 37.16], [-2.43, 13.17, 35.6], [3.65, 6.25, 34.04], [-1.31, 14.59, 34.04], [-2.43, 13.16, 32.48], [-1.33, 14.56, 30.88], [-2.43, 13.16, 30.19], [-1.24, 14.62, 28.72], [-3.56, 11.72, 40.92], [-2.92, 10.09, 40.93], [-1.8, 11.52, 39.39], [-2.91, 10.11, 37.81], [-1.8, 11.52, 37.16], [-2.91, 10.11, 35.6], [-3.55, 11.75, 34.04], [-1.79, 11.54, 34.04], [-2.91, 10.11, 32.47], [-1.81, 11.53, 30.87], [-2.92, 10.1, 30.21], [-1.85, 11.51, 28.65], [0.76, 5.0, 40.92], [1.4, 3.38, 40.93], [2.52, 4.81, 39.39], [1.41, 3.4, 37.81], [2.52, 4.81, 37.16], [1.41, 3.4, 35.6], [0.77, 5.03, 34.04], [2.53, 4.83, 34.04], [1.41, 3.4, 32.52], [2.54, 4.83, 30.9], [1.4, 3.42, 30.3], [2.46, 4.74, 28.75], [0.28, 1.95, 40.92], [-5.79, 8.87, 40.93], [-4.68, 10.3, 39.39], [-5.79, 8.89, 37.81], [-4.67, 10.3, 37.16], [-5.79, 8.89, 35.6], [0.29, 1.98, 34.04], [-4.67, 10.32, 34.04], [-5.79, 8.89, 32.51], [-4.66, 10.31, 30.91], [-5.79, 8.92, 30.3], [-4.82, 10.37, 28.77], [-0.2, 15.99, 40.92], [0.44, 14.37, 40.93], [-5.16, 7.25, 39.39], [0.45, 14.39, 37.81], [-5.15, 7.25, 37.16], [0.45, 14.39, 35.6], [-0.19, 16.02, 34.04], [-5.15, 7.27, 34.04], [0.44, 14.38, 32.5], [-5.14, 7.25, 30.91], [0.43, 14.36, 30.25], [-5.38, 7.26, 28.76]], "relaxed_positions_A": [[-1.68, 14.3, 7.07], [1.68, 2.79, 7.07], [6.72, 8.54, 8.68], [-0.0, 4.27, 8.43], [3.36, 4.28, 8.45], [1.68, 5.7, 9.91], [-1.68, 11.39, 9.91], [5.03, 7.1, 11.38], [-5.02, 9.99, 11.38], [0.0, 4.27, 12.8], [0.0, 0.0, 12.8], [-3.36, 8.54, 12.8], [1.69, 7.11, 14.24], [-1.69, 9.98, 14.24], [-1.69, 14.25, 15.64], [1.69, 2.84, 15.64], [0.0, 0.0, 17.07], [0.0, 4.27, 17.07], [3.36, 4.27, 17.07], [1.69, 5.71, 18.51], [-1.69, 11.38, 18.51], [5.03, 7.11, 19.91], [-5.03, 9.98, 19.91], [0.0, 4.27, 21.34], [0.0, 0.0, 21.34], [-3.36, 8.54, 21.34], [1.7, 7.09, 22.73], [-1.78, 10.08, 22.67], [-1.44, 14.34, 25.21], [1.73, 3.43, 24.6], [-6.1, 8.65, 25.31], [-0.1, 4.6, 26.29], [-3.14, 12.67, 26.43], [2.03, 6.58, 26.75], [-3.08, 9.76, 26.76], [-1.68, 5.76, 7.07], [1.68, 11.33, 7.07], [-0.0, 8.54, 8.68], [-0.0, 12.82, 8.43], [-3.36, 4.28, 8.45], [1.68, 14.25, 9.91], [-1.68, 2.84, 9.91], [-1.69, 7.1, 11.38], [1.69, 9.99, 11.38], [0.0, 12.81, 12.8], [0.0, 8.54, 12.8], [3.36, 8.54, 12.8], [-5.03, 7.11, 14.24], [5.03, 9.98, 14.24], [-1.69, 5.71, 15.64], [1.69, 11.38, 15.64], [0.0, 8.54, 17.07], [0.0, 12.81, 17.07], [3.36, 12.81, 17.07], [1.69, 14.25, 18.51], [-1.69, 2.84, 18.51], [-1.69, 7.11, 19.91], [1.69, 9.98, 19.91], [0.0, 12.81, 21.34], [0.0, 8.54, 21.34], [3.36, 8.54, 21.34], [-4.97, 6.96, 22.64], [5.06, 9.94, 22.82], [-1.64, 5.4, 24.31], [1.3, 11.26, 24.48], [-0.39, 8.36, 25.25], [-0.25, 12.44, 26.57], [1.98, 10.82, 26.88], [-4.4, 5.78, 26.75], [-1.6, 2.13, 26.75], [-0.67, 12.96, 40.99], [-0.02, 11.34, 41.0], [1.09, 12.77, 39.46], [-0.02, 11.36, 37.88], [1.09, 12.77, 37.23], [-0.02, 11.36, 35.67], [-0.66, 12.99, 34.12], [1.1, 12.79, 34.11], [-0.03, 11.37, 32.54], [1.08, 12.76, 30.94], [-0.03, 11.36, 30.25], [1.17, 12.71, 28.79], [-1.15, 9.91, 40.99], [-0.5, 8.29, 41.0], [0.61, 9.72, 39.46], [-0.5, 8.31, 37.88], [0.62, 9.72, 37.23], [-0.5, 8.31, 35.67], [-1.14, 9.94, 34.12], [0.62, 9.74, 34.11], [-0.49, 8.31, 32.56], [0.62, 9.73, 30.95], [-0.48, 8.28, 30.36], [0.52, 9.66, 28.84], [-4.03, 8.69, 40.99], [-3.38, 7.07, 41.0], [-2.27, 8.5, 39.46], [-3.38, 7.09, 37.88], [-2.26, 8.5, 37.23], [-3.38, 7.09, 35.67], [-4.02, 8.72, 34.12], [-2.26, 8.52, 34.11], [-3.39, 7.08, 32.55], [-2.28, 8.48, 30.97], [-3.38, 7.06, 30.28], [-2.12, 8.33, 28.84], [2.21, 14.18, 40.99], [2.85, 12.56, 41.0], [-2.75, 5.45, 39.46], [2.86, 12.58, 37.88], [-2.74, 5.45, 37.23], [2.86, 12.58, 35.67], [2.22, 14.21, 34.12], [-2.74, 5.47, 34.11], [2.86, 12.59, 32.57], [-2.74, 5.44, 30.97], [2.87, 12.57, 30.32], [-2.69, 5.4, 28.84], [1.73, 11.13, 40.99], [2.37, 9.51, 41.0], [3.49, 10.94, 39.46], [2.38, 9.53, 37.88], [3.49, 10.94, 37.23], [2.38, 9.53, 35.67], [1.74, 11.16, 34.12], [3.5, 10.96, 34.11], [2.38, 9.53, 32.58], [3.48, 10.93, 31.01], [2.36, 9.54, 30.32], [3.52, 10.91, 28.9], [1.25, 8.08, 40.99], [1.89, 6.46, 41.0], [3.01, 7.89, 39.46], [1.9, 6.48, 37.88], [3.01, 7.89, 37.23], [1.9, 6.48, 35.67], [1.26, 8.11, 34.12], [3.02, 7.91, 34.11], [1.91, 6.49, 32.54], [3.0, 7.89, 30.96], [1.91, 6.49, 30.28], [3.05, 7.96, 28.83], [-1.63, 6.86, 40.99], [-0.98, 5.24, 41.0], [0.13, 6.67, 39.46], [-0.98, 5.26, 37.88], [0.14, 6.67, 37.23], [-0.98, 5.26, 35.67], [-1.62, 6.89, 34.12], [0.14, 6.69, 34.11], [-0.97, 5.26, 32.56], [0.15, 6.65, 30.96], [-0.94, 5.24, 30.33], [0.08, 6.66, 28.81], [-2.11, 3.81, 40.99], [-1.46, 2.19, 41.0], [-0.35, 3.62, 39.46], [-1.46, 2.21, 37.88], [-0.34, 3.62, 37.23], [-1.46, 2.21, 35.67], [-2.1, 3.84, 34.12], [-0.34, 3.64, 34.11], [-1.45, 2.21, 32.55], [-0.34, 3.61, 30.98], [-1.44, 2.19, 30.33], [-0.37, 3.6, 28.82], [4.13, 9.3, 40.99], [4.77, 7.68, 41.0], [5.89, 9.11, 39.46], [4.78, 7.7, 37.88], [5.89, 9.11, 37.23], [4.78, 7.7, 35.67], [4.14, 9.33, 34.12], [5.9, 9.13, 34.11], [4.78, 7.69, 32.56], [5.89, 9.1, 30.99], [4.77, 7.68, 30.32], [5.93, 9.0, 28.84], [3.65, 6.25, 40.99], [-2.42, 13.17, 41.0], [-1.31, 14.6, 39.46], [-2.42, 13.19, 37.88], [-1.3, 14.6, 37.23], [-2.42, 13.19, 35.67], [3.66, 6.28, 34.12], [-1.3, 14.62, 34.11], [-2.42, 13.18, 32.53], [-1.32, 14.58, 30.92], [-2.43, 13.18, 30.25], [-1.32, 14.67, 28.78], [-3.55, 11.74, 40.99], [-2.9, 10.12, 41.0], [-1.79, 11.55, 39.46], [-2.9, 10.14, 37.88], [-1.78, 11.55, 37.23], [-2.9, 10.14, 35.67], [-3.54, 11.77, 34.12], [-1.78, 11.57, 34.11], [-2.89, 10.14, 32.52], [-1.79, 11.55, 30.9], [-2.93, 10.1, 30.25], [-1.84, 11.5, 28.7], [0.77, 5.03, 40.99], [1.41, 3.41, 41.0], [2.53, 4.84, 39.46], [1.42, 3.43, 37.88], [2.53, 4.84, 37.23], [1.42, 3.43, 35.67], [0.78, 5.06, 34.12], [2.54, 4.86, 34.11], [1.42, 3.43, 32.57], [2.54, 4.83, 30.95], [1.42, 3.44, 30.32], [2.49, 4.79, 28.83], [0.29, 1.98, 40.99], [-5.78, 8.9, 41.0], [-4.67, 10.33, 39.46], [-5.78, 8.92, 37.88], [-4.66, 10.33, 37.23], [-5.78, 8.92, 35.67], [0.3, 2.01, 34.12], [-4.66, 10.35, 34.11], [-5.78, 8.91, 32.57], [-4.66, 10.32, 30.95], [-5.77, 8.93, 30.35], [-4.77, 10.31, 28.83], [-0.19, 16.01, 40.99], [0.45, 14.39, 41.0], [-5.15, 7.28, 39.46], [0.46, 14.41, 37.88], [-5.14, 7.28, 37.23], [0.46, 14.41, 35.67], [-0.18, 16.04, 34.12], [-5.14, 7.3, 34.11], [0.46, 14.4, 32.54], [-5.14, 7.27, 30.96], [0.44, 14.4, 30.27], [-5.27, 7.32, 28.84]], "largest_force_eV_per_A": 0.053}, "notes_on_the_results": {"warnings": ["The joined cell has rearranged, moving an atom of Al in BaAl₂Te₄ by 2.7 Å, and another search could end elsewhere.", "The crystals have begun to react or mix, and the values include that. These atoms have lost at least half of their shortest bonds to their own crystal, and are bonded to the other: 2 Te of BaAl₂Te₄ (from Al to W) and 1 Al of BaAl₂Te₄ (from Te to W)."]}, "run_times": ["structure search with the learned potential PET-MAD and D3 (238 atoms): 489 s on 16 vCPUs (Intel Xeon).", "r²SCAN+rVV10 potentials and edges of a bulk crystal in our DFT code (14 atoms): 7 s on 16 vCPUs (AMD EPYC).", "HSE06 band edges of a bulk crystal in our DFT code (14 atoms): 13 s on 16 vCPUs (Intel Xeon).", "r²SCAN+rVV10 relaxation of a slab in our DFT code, 3 runs (70 to 238 atoms): 71 to 2,218 s each on 16 vCPUs (Intel Xeon).", "r²SCAN+rVV10 single point of a slab in our DFT code (238 atoms): 453 s on 60 vCPUs (Intel Xeon).", "r²SCAN+rVV10 single point of a slab in our DFT code, 2 runs (70 to 168 atoms): 201 to 415 s each on 16 vCPUs (Intel Xeon)."]}